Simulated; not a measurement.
{"formula": "Cs3TiF8", "space_group": "Cmcm", "property": "band gap", "method": {"name": "HSE06, without phonons or spin–orbit coupling", "program": "dft", "known_error": "We have no test on such magnets, and in our tests on 44 magnetic insulators of 3d metals HSE06 missed the measured gap by 0.7 eV on average."}, "notes": ["Coordinates of k are in the reciprocal axes of the conventional cell.", "The remaining notes are on the crystal's structure and ground state.", "r²SCAN can choose the wrong magnetic order, or give one to a crystal that really has none."], "caution": "The crystal's structure or ground state is in some doubt; see the notes after the results.", "values": {"band_gap_eV": 4.41, "gap_type": "direct", "valence_top_at": "zone-boundary point k = (0, 1, 0)", "conduction_bottom_at": "zone-boundary point k = (0, 1, 0)", "least_direct_gap_eV": 4.41, "sizes_of_the_largest_moments_within_atomic_spheres_μB": {"F": 0.48}}, "structure": {"cell": {"a": 8.564, "b": 16.962, "c": 7.093}, "sites": [["Cs", "4c", 0, 0.1946, 0.25], ["Cs", "8g", 0.2462, 0.9251, 0.25], ["Ti", "4c", 0, 0.6681, 0.25], ["F", "8f", 0, 0.0545, 0.0394], ["F", "8f", 0, 0.3378, 0.0153], ["F", "8g", 0.1513, 0.748, 0.25], ["F", "8g", 0.1587, 0.5919, 0.25]], "relaxed_in": "r²SCAN", "starting_structure": "a guess, made by putting other elements into another crystal's structure, and relaxing or resizing it with learned potentials"}, "ground_state": {"method": "r²SCAN", "program": "dft", "energy_above_hull_meV_per_atom": 31, "band_gap_eV": 2.47, "magnetic_order": "ferromagnetic", "kind_of_order_is_decided_in_this_method": false}, "notes_on_the_results": {"notes": ["Both edges belong to the minority spin.", "The remaining notes are on the crystal's structure and ground state.", "The magnetic order is undecided, since the lowest states are too close to rank with confidence.", "The gap depends on the order: in r²SCAN and on the same k-points, another state, with opposed spins and no net moment, has a gap that is 0.16 eV wider."]}, "run_times": {"this_property": ["HSE06 single point with band energies (24 atoms, 3×3×3 k-mesh, bands at 5 k-points, spin-polarised): 83 s on 16 vCPUs (Intel Xeon)."]}}